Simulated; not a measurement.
{"material": "R32 Ni₃Se₂(01-12) on P2₁/m ZrS₃(001)", "family": "metals on semiconductors and insulators", "design": {"substrate": "ZrS3", "film": "Ni3Se2", "fit": 1}, "method": "One abrupt interface between two stoichiometric slabs in vacuum, at 0 K, with the film strained to the substrate. Indices are on the axes of each space group's standard setting. Each crystal was relaxed beforehand in r²SCAN+rVV10 in VASP. The learned potential PET-MAD ranked its faces and endings, and with D3 chose the arrangement, and but for magnetic metals and some other magnets set the film's thinning and inner displacements and each slab's far face, which DFT holds as they are. r²SCAN+rVV10 in our DFT code (PAW, 480 eV, dipole correction) relaxed up to 6 Å on each side of the interface, and the same atoms of each slab alone, for up to three pairs of endings. The values are those of the pair with the highest work of separation less the cost of its two cuts, which is the potential's less what the bare slabs gain in DFT. Band edges are those of the unstrained bulk crystals in HSE06, plus any spin–orbit shift from r²SCAN in VASP, lined up by the atoms' potentials in each slab's middle, and followed to the interface along any field there.", "check_against_measurements": {"summary": "The barriers were compared with published measurements on 249 pairs, whatever face was measured and with a pair's two barriers related by its measured gap, and were 0.45 eV off for electrons and 0.53 for holes (root mean square), with the largest misses on wide gaps. Their differences between two substrates under one metal beat predicting none, though for electrons only narrowly without the gaps of over 5 eV, but those between two metals on one substrate didn't: they were 0.44 eV off against 0.38, though 70% of those measured at 0.2 eV or more had the right sign. The works were compared with those of 62 pairs, mostly from liquid drops on ceramics or glass and then raised by 28% (the median by which the solid metals' calculated surface energies exceed their liquids' measured surface tensions), and were 0.76 J/m² too high on average, most of all on nitrides, SiC and diamond, and their differences were worse than predicting none (1.04 against 0.54 J/m²). The dipole is unchecked. Where two metals' barriers were calculated to differ by 0.65 eV or more, the measured difference was typically a third of that, so a ranking of metals is the calculation's, and may not hold in real contacts. The 25 electron barriers that were calculated at 0.6 eV or less, with 1.5 eV or more for holes, were 0.5 eV too low on average. About a fifth of the library was added after this comparison: most of its magnets, ordered alloys and semimetals, every crystal of over 24 atoms, and those with Pr, Nd or a noble gas. Eleven electron barriers with those metals, seven of them Cr's, were then 0.77 eV off, or 0.43 without Cr on BN, which was 2.2 eV too low. Three more were stopped unfinished.", "properties": {"electron barrier": {"bar": "missed, with an error in a change of substrate of 0.63 eV, against a bar of 0.40 and 1.31 for predicting no change", "least_change_taken_as_resolved": "0.65 eV"}, "hole barrier": {"bar": "missed, with an error in a change of substrate of 0.80 eV, against a bar of 0.40 and 1.71 for predicting no change", "least_change_taken_as_resolved": "0.8 eV"}}, "failed": {"a barrier's change between two metals on one substrate": "an error of 0.44 eV, against a bar of 0.40 and 0.38 for predicting no change", "work of separation": "an error in a change of 1.04 J/m², against a bar of 0.45 and 0.54 for predicting no change"}}, "known_limit": "Against measurements of liquid metals on crystals with a gap, this method's works of separation did worse than predicting no change. They are those of ideal, clean faces, and can be many times the measured ones, above all on diamond, SiC and nitrides.", "warnings": ["Nothing tests how far the two crystals would react in time, or whether this interface could be grown. Other faces, endings or oxygen contents can give very different values."], "substrate": {"formula": "ZrS3", "space_group": "P2_1/m", "lattice_lengths_A": [5.143, 3.637, 9.022], "face": "(001)", "cells_in_the_ending": 1, "outer_planes_before_relaxing": "S₂, Zr at 1.6 Å, S at 2.5 Å", "on_the_relaxed_bare_face": "each element's outermost atom lies at a depth of 0.0 Å for S and 1.6 Å for Zr", "hse06_gap_eV": 1.97, "r2scan_rvv10_gap_without_spin_orbit_coupling_eV": 1.43, "spin_orbit_coupling_included": true, "bare_ionisation_energy_eV": 6.61, "bare_electron_affinity_eV": 4.64}, "film": {"formula": "Ni3Se2", "space_group": "R32", "lattice_lengths_A": [5.96, 5.96, 7.173], "face": "(01-12)", "cells_in_the_ending": 1, "outer_planes_before_relaxing": "Se, Ni at 0.8 Å, Ni at 1.5 Å, Ni at 2.3 Å (the cut goes through a plane of Se₂, and leaves it partly filled, with Se)", "on_the_relaxed_bare_face": "each element's outermost atom lies at a depth of 0.0 Å for Se and 0.8 Å for Ni", "note": "The lattice lengths are the unstrained crystal's, and the bare levels the strained film's.", "bare_work_function_eV": 4.9}, "fit": "3 cells of Ni₃Se₂(01-12) on 4 of ZrS₃(001), with [2-201] along [010], in 74.8 Å² and 156 atoms; the film is strained by +0.2% and −0.4% in the plane and +0.1% along its normal", "values": {"electron_barrier_eV": 0.28, "hole_barrier_eV": 1.69, "work_of_separation_J_per_m2": 0.22, "shortest_distance_across_A": 3.3, "interface_dipole_eV": -0.02}, "standard_errors": {}, "definitions": {"electron_barrier_eV": "The substrate's conduction edge less the Fermi level.", "hole_barrier_eV": "The Fermi level less the substrate's valence edge.", "work_of_separation_J_per_m2": "The energy to part the interface into two relaxed slabs, with the film still strained.", "shortest_distance_across_A": "The shortest distance between an atom of the substrate and one of the film.", "interface_dipole_eV": "How far joining raises the film's levels against the substrate's, from where a common vacuum level puts them."}, "search": ["the learned potential PET-MAD, with D3's dispersion, relaxed 32 placings, and has a work of separation of 0.23 J/m² for this one", "ZrS₃ ends, before relaxing and in one cell of its face, in S₂, Zr at 1.6 Å, S at 2.5 Å", "Ni₃Se₂ ends, before relaxing and in one cell of its face, in Se, Ni at 0.8 Å, Ni at 1.5 Å, Ni at 2.3 Å (the cut goes through a plane of Se₂, and leaves it partly filled, with Se)", "Ni₃Se₂ is chiral, and the search may have laid it in either hand"], "other_endings": [], "bonding": "shortest distance across 3.30 Å (Se–S, the film's atom first); contacts within 1.17 times their covalent radii and 0.7 Å of both atoms' shortest: none", "structure": {"cell_A": [[7.273, 0.0, 0.0], [0.0, 10.286, 0.0], [0.0, 0.0, 51.84]], "symbols": "S S Zr S S Zr S S S S Zr S S Zr S S S S Zr S S Zr S S S S Zr S S Zr S S S S Zr S S Zr S S S S Zr S S Zr S S S S Zr S S Zr S S S S Zr S S Zr S S S S Zr S S Zr S S S S Zr S S Zr S S S S Zr S S Zr S S S S Zr S S Zr S S Se Ni Ni Ni Se Se Ni Ni Ni Se Se Ni Ni Ni Se Se Ni Ni Ni Se Se Ni Ni Ni Se Se Ni Ni Ni Se Se Ni Ni Ni Se Se Ni Ni Ni Se Se Ni Ni Ni Se Se Ni Ni Ni Se Se Ni Ni Ni Se Se Ni Ni Ni Se", "substrate_atoms": 96, "positions_from_the_learned_potential_A": [[0.91, 5.06, 6.54], [0.9, 1.98, 6.55], [2.73, 0.95, 8.12], [2.73, 3.52, 9.03], [0.91, 0.94, 9.98], [0.91, 3.52, 10.89], [2.73, 2.47, 12.45], [2.73, 4.54, 12.47], [0.91, 1.09, 15.49], [0.91, 3.15, 15.51], [2.73, 2.11, 17.07], [2.73, 4.68, 17.97], [0.91, 2.11, 18.94], [0.91, 4.68, 19.84], [2.73, 3.64, 21.4], [2.73, 0.56, 21.42], [0.91, 2.25, 24.44], [0.91, 4.31, 24.46], [2.73, 3.27, 26.02], [2.73, 0.71, 26.92], [0.91, 3.27, 27.88], [0.91, 0.7, 28.78], [2.74, 4.79, 30.34], [2.73, 1.7, 30.42], [0.91, 10.2, 6.54], [0.9, 7.12, 6.55], [2.73, 6.09, 8.12], [2.73, 8.66, 9.03], [0.91, 6.08, 9.98], [0.91, 8.66, 10.89], [2.73, 7.62, 12.45], [2.73, 9.68, 12.47], [0.91, 6.23, 15.49], [0.91, 8.29, 15.51], [2.73, 7.25, 17.07], [2.73, 9.82, 17.97], [0.91, 7.25, 18.94], [0.91, 9.82, 19.84], [2.73, 8.78, 21.4], [2.73, 5.7, 21.42], [0.91, 7.39, 24.44], [0.91, 9.46, 24.46], [2.73, 8.42, 26.02], [2.73, 5.85, 26.93], [0.91, 8.41, 27.89], [0.91, 5.85, 28.8], [2.72, 9.92, 30.31], [2.74, 6.86, 30.38], [4.55, 5.06, 6.54], [4.54, 1.98, 6.55], [6.36, 0.95, 8.12], [6.36, 3.52, 9.03], [4.54, 0.94, 9.98], [4.55, 3.52, 10.89], [6.36, 2.47, 12.45], [6.36, 4.54, 12.47], [4.55, 1.09, 15.49], [4.55, 3.15, 15.51], [6.36, 2.11, 17.07], [6.36, 4.68, 17.97], [4.55, 2.11, 18.94], [4.55, 4.68, 19.84], [6.36, 3.64, 21.4], [6.36, 0.56, 21.42], [4.55, 2.25, 24.44], [4.55, 4.31, 24.46], [6.36, 3.27, 26.02], [6.36, 0.7, 26.92], [4.55, 3.27, 27.88], [4.54, 0.7, 28.78], [6.36, 4.82, 30.38], [6.37, 1.77, 30.28], [4.55, 10.2, 6.54], [4.54, 7.12, 6.55], [6.36, 6.09, 8.12], [6.36, 8.66, 9.03], [4.54, 6.08, 9.98], [4.55, 8.66, 10.89], [6.36, 7.62, 12.45], [6.36, 9.68, 12.47], [4.55, 6.23, 15.49], [4.55, 8.29, 15.51], [6.36, 7.25, 17.07], [6.36, 9.82, 17.97], [4.55, 7.25, 18.94], [4.55, 9.82, 19.84], [6.36, 8.78, 21.4], [6.36, 5.7, 21.42], [4.55, 7.39, 24.44], [4.55, 9.46, 24.46], [6.36, 8.42, 26.02], [6.37, 5.84, 26.93], [4.55, 8.42, 27.89], [4.55, 5.85, 28.79], [6.36, 10.0, 30.4], [6.37, 6.89, 30.38], [6.92, 8.7, 45.3], [1.23, 10.14, 44.47], [0.49, 2.02, 43.63], [0.39, 8.28, 43.07], [4.67, 0.3, 42.37], [0.96, 0.16, 42.23], [6.48, 1.55, 41.56], [2.84, 0.24, 40.84], [5.25, 10.12, 40.11], [7.11, 8.87, 39.41], [5.85, 1.95, 39.31], [1.64, 10.15, 38.6], [0.45, 1.99, 37.88], [0.43, 8.42, 37.16], [4.74, 0.35, 36.48], [1.01, 0.25, 36.33], [6.58, 1.62, 35.66], [0.41, 7.07, 35.09], [5.15, 0.17, 34.24], [5.89, 2.2, 33.48], [2.07, 1.84, 45.3], [3.65, 3.29, 44.47], [2.91, 5.45, 43.63], [2.81, 1.42, 43.07], [7.1, 3.73, 42.37], [3.39, 3.58, 42.23], [1.63, 4.98, 41.56], [5.26, 3.67, 40.84], [0.4, 3.26, 40.11], [2.26, 2.01, 39.41], [1.0, 5.38, 39.31], [4.06, 3.29, 38.6], [2.87, 5.42, 37.88], [2.85, 1.56, 37.15], [7.17, 3.79, 36.49], [3.42, 3.68, 36.34], [1.73, 5.05, 35.65], [2.85, 0.2, 35.08], [0.28, 3.6, 34.24], [1.05, 5.6, 33.45], [4.49, 5.27, 45.3], [6.07, 6.71, 44.47], [5.33, 8.87, 43.63], [5.24, 4.85, 43.07], [2.25, 7.16, 42.37], [5.81, 7.01, 42.23], [4.05, 8.41, 41.56], [0.41, 7.1, 40.84], [2.82, 6.69, 40.11], [4.68, 5.44, 39.41], [3.43, 8.81, 39.31], [6.49, 6.72, 38.61], [5.3, 8.85, 37.88], [5.28, 5.0, 37.17], [2.31, 7.21, 36.48], [5.85, 7.1, 36.34], [4.17, 8.47, 35.66], [5.27, 3.67, 35.11], [2.7, 7.03, 34.24], [3.55, 9.0, 33.45]], "relaxed_positions_A": [[0.91, 5.06, 6.54], [0.9, 1.98, 6.55], [2.73, 0.95, 8.12], [2.73, 3.52, 9.03], [0.91, 0.94, 9.98], [0.91, 3.52, 10.89], [2.73, 2.47, 12.45], [2.73, 4.54, 12.47], [0.91, 1.09, 15.49], [0.91, 3.15, 15.51], [2.73, 2.11, 17.07], [2.73, 4.68, 17.97], [0.91, 2.11, 18.94], [0.91, 4.68, 19.84], [2.73, 3.64, 21.4], [2.73, 0.56, 21.42], [0.91, 2.25, 24.44], [0.91, 4.31, 24.46], [2.73, 3.27, 26.02], [2.73, 0.71, 26.91], [0.91, 3.27, 27.89], [0.91, 0.7, 28.78], [2.73, 4.79, 30.34], [2.73, 1.69, 30.42], [0.91, 10.2, 6.54], [0.9, 7.12, 6.55], [2.73, 6.09, 8.12], [2.73, 8.66, 9.03], [0.91, 6.08, 9.98], [0.91, 8.66, 10.89], [2.73, 7.62, 12.45], [2.73, 9.68, 12.47], [0.91, 6.23, 15.49], [0.91, 8.29, 15.51], [2.73, 7.25, 17.07], [2.73, 9.82, 17.97], [0.91, 7.25, 18.94], [0.91, 9.82, 19.84], [2.73, 8.78, 21.4], [2.73, 5.7, 21.42], [0.91, 7.39, 24.44], [0.91, 9.46, 24.46], [2.73, 8.42, 26.02], [2.73, 5.85, 26.92], [0.91, 8.41, 27.89], [0.91, 5.84, 28.8], [2.71, 9.91, 30.29], [2.73, 6.86, 30.38], [4.55, 5.06, 6.54], [4.54, 1.98, 6.55], [6.36, 0.95, 8.12], [6.36, 3.52, 9.03], [4.54, 0.94, 9.98], [4.55, 3.52, 10.89], [6.36, 2.47, 12.45], [6.36, 4.54, 12.47], [4.55, 1.09, 15.49], [4.55, 3.15, 15.51], [6.36, 2.11, 17.07], [6.36, 4.68, 17.97], [4.55, 2.11, 18.94], [4.55, 4.68, 19.84], [6.36, 3.64, 21.4], [6.36, 0.56, 21.42], [4.55, 2.25, 24.44], [4.55, 4.31, 24.46], [6.36, 3.27, 26.02], [6.36, 0.7, 26.91], [4.54, 3.27, 27.89], [4.54, 0.7, 28.78], [6.36, 4.83, 30.39], [6.37, 1.79, 30.26], [4.55, 10.2, 6.54], [4.54, 7.12, 6.55], [6.36, 6.09, 8.12], [6.36, 8.66, 9.03], [4.54, 6.08, 9.98], [4.55, 8.66, 10.89], [6.36, 7.62, 12.45], [6.36, 9.68, 12.47], [4.55, 6.23, 15.49], [4.55, 8.29, 15.51], [6.36, 7.25, 17.07], [6.36, 9.82, 17.97], [4.55, 7.25, 18.94], [4.55, 9.82, 19.84], [6.36, 8.78, 21.4], [6.36, 5.7, 21.42], [4.55, 7.39, 24.44], [4.55, 9.46, 24.46], [6.36, 8.42, 26.02], [6.37, 5.84, 26.92], [4.55, 8.42, 27.89], [4.55, 5.85, 28.79], [6.35, 10.01, 30.42], [6.37, 6.9, 30.35], [6.93, 8.7, 45.3], [1.24, 10.14, 44.47], [0.5, 2.02, 43.62], [0.4, 8.28, 43.07], [4.69, 0.3, 42.37], [0.98, 0.15, 42.23], [6.5, 1.55, 41.56], [2.86, 0.24, 40.84], [5.27, 10.12, 40.11], [7.12, 8.87, 39.4], [5.87, 1.95, 39.31], [1.65, 10.15, 38.6], [0.47, 1.99, 37.88], [0.44, 8.42, 37.16], [4.76, 0.35, 36.51], [1.0, 0.25, 36.33], [6.56, 1.64, 35.67], [0.43, 7.1, 35.09], [5.15, 0.14, 34.24], [5.87, 2.19, 33.49], [2.08, 1.84, 45.3], [3.67, 3.28, 44.47], [2.93, 5.44, 43.62], [2.83, 1.42, 43.07], [7.12, 3.73, 42.37], [3.4, 3.58, 42.23], [1.65, 4.98, 41.56], [5.28, 3.67, 40.84], [0.42, 3.26, 40.11], [2.28, 2.01, 39.4], [1.02, 5.38, 39.31], [4.07, 3.29, 38.6], [2.89, 5.42, 37.88], [2.86, 1.56, 37.16], [7.18, 3.78, 36.52], [3.42, 3.68, 36.33], [1.71, 5.07, 35.66], [2.86, 0.24, 35.08], [0.28, 3.57, 34.25], [1.03, 5.6, 33.48], [4.51, 5.27, 45.3], [6.09, 6.71, 44.47], [5.35, 8.87, 43.62], [5.25, 4.85, 43.07], [2.27, 7.16, 42.37], [5.83, 7.01, 42.23], [4.07, 8.41, 41.56], [0.43, 7.09, 40.84], [2.84, 6.69, 40.11], [4.7, 5.44, 39.4], [3.45, 8.81, 39.31], [6.5, 6.72, 38.6], [5.32, 8.84, 37.88], [5.29, 4.99, 37.17], [2.34, 7.21, 36.51], [5.85, 7.1, 36.33], [4.14, 8.49, 35.66], [5.27, 3.69, 35.1], [2.71, 6.99, 34.24], [3.49, 9.02, 33.48]], "largest_force_eV_per_A": 0.012}, "run_times": ["structure search with the learned potential PET-MAD and D3 (156 atoms): 233 s on 16 vCPUs (AMD EPYC).", "r²SCAN+rVV10 potentials and edges of a bulk crystal in our DFT code (8 atoms): 8 s on 16 vCPUs (AMD EPYC).", "HSE06 band edges of a bulk crystal in our DFT code (8 atoms): 9 s on 16 vCPUs (AMD EPYC).", "r²SCAN+rVV10 relaxation of a slab in our DFT code, 3 runs (60 to 156 atoms): 40 to 406 s each on 16 vCPUs (AMD EPYC).", "r²SCAN+rVV10 single point of a slab in our DFT code (156 atoms): 533 s on 60 vCPUs (AMD EPYC).", "r²SCAN+rVV10 single point of a slab in our DFT code, 2 runs (60 to 96 atoms): 65 to 161 s each on 16 vCPUs (AMD EPYC)."]}